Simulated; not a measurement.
{"formula": "Rb2Ge4O7", "space_group": "P-3m1", "property": "band gap", "method": {"name": "HSE06, without phonons or spin–orbit coupling, but for the values that name the coupling", "program": "dft", "known_error": "In our tests on crystals other than halides to which it gave 4 to 6 eV, HSE06 missed 14 measured band gaps by 0.4 eV on average, nearly always too narrow, and 28 edges of absorption by as much, either way."}, "notes": ["HSE06's band edges were sought on its k-mesh, at points where the ground state's bands lie at or near their edges, and where its own levels pointed to a narrower gap. So a place that symmetry doesn't fix is usually taken from those bands, and is only rough.", "Coordinates of k are in the reciprocal axes of the conventional cell."], "structure": {"cell": {"a": 5.576, "c": 8.304}, "sites": [["Rb", "2d", "1/3", "2/3", 0.4057], ["Ge", "2c", 0, 0, 0.2085], ["Ge", "2d", "1/3", "2/3", 0.8518], ["O", "1a", 0, 0, 0], ["O", "6i", 0.1708, 0.8292, 0.7196]], "relaxed_in": "r²SCAN", "starting_structure": "a guess, made by putting other elements into another crystal's structure, and relaxing or resizing it with learned potentials"}, "values": {"band_gap_eV": 4.45, "gap_type": "indirect", "valence_top_at": "near k = (0.22, 0.06, 0)", "conduction_bottom_at": "K", "least_direct_gap_eV": 4.62, "least_direct_gap_at": "Γ", "band_gap_with_spin_orbit_eV": 4.45}, "ground_state": {"method": "r²SCAN", "program": "dft", "energy_above_hull_meV_per_atom": 0, "band_gap_eV": 3.77, "magnetic_order": "none"}, "notes_on_the_results": {"notes": ["Spin–orbit coupling doesn't change the gap in r²SCAN on this structure, and so is taken not to change HSE06's."]}, "run_times": {"this_property": ["HSE06 single point with band energies (13 atoms, 36 k-points, bands at 4 k-points): 15 s on 16 vCPUs (AMD EPYC).", "r²SCAN+SOC single point with band energies (13 atoms, 48 k-points, with a search for the band edges over many further k-points): 7 s on 16 vCPUs (AMD EPYC).", "Together these used 5.9 vCPU-minutes.", "Of these, the runs added for a study of the band edges with spin–orbit coupling (methods run: r²SCAN+SOC) used 1.9 vCPU-minutes.", "A calculation may also rest on runs that weren't added for it."]}}